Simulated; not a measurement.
{"property": "segregation of a dopant, solute or vacancy to a planar fault", "host": "Ta", "host_structure": "bcc", "fault": "top of the slip by 1/2[1 -1 1] on (1 1 0)", "guest": "Ag on a site of Ta", "series": ["Guests on sites of Ta at the top of the slip by 1/2[1 -1 1] on (1 1 0) in bcc Ta"], "definition": "A segregation energy is that of the cell with the guest at a site, less that with it at the reference, 10.6 Å from the fault's middle. A negative one means that the fault binds the guest. The crystal has slipped by 0.50 of the vector, where its energy is highest, so a negative one lowers the barrier to slip.", "method": "r²SCAN, with plane waves and PAW, in a fixed periodic cell of 108 sites, in which the faults lie 21 Å apart and the guest 9.3 Å from its images. The learned potential PET-MAD, which knows no charge, relaxed 15 starts, with the guest or its neighbours pushed off each site. r²SCAN relaxed every atom, from each ideal site, keeping each start's symmetry, with each atomic plane's centre held sideways. The plane waves faded out smoothly about a cutoff of 420 eV, with Gaussian smearing of 0.2 eV, and energies are taken to zero width. It was relaxed on 4×3×1 k-points, and its energy is on 7×6×2 (generalised). The DFT code's search for lower electronic states ran on each final structure, on the coarser mesh, and included magnetic ones. PBEsol and RPBE repeated the main sites as single points on r²SCAN's structures, at 330 and 330 eV. The structures were scaled by 0.993 for PBEsol and 1.010 for RPBE, which brings the pure host to that functional's own volume. There is no spin–orbit coupling, and no vibration or temperature. Neighbours are listed out to 3.49 Å, or to 1.22 times the nearest one's distance if that is more.", "known_errors": "These segregation energies haven't been checked against measurements. Wider or longer cells, or denser k-meshes, moved the energies of ten substitutional solutes in nonmagnetic elemental metals by 0.005 eV (5%) on average, and at most by 0.02. Larger cells weren't tried in compounds. A search with three times the starts and no symmetry changed one of 13 cases drawn at random, none of them an interstitial, by over 0.01 eV. That was Ni in TiN, by 0.06, which can leave its site in several directions. A metal's expansion is an estimate, corrected by the finer mesh's stress and a guessed stiffness, and can differ by 0.05 Å from its relaxed structure's.", "segregation_energy_on_the_site_nearest_the_fault's_middle_eV": {"r2SCAN": 0.033, "PBEsol": 0.059, "RPBE": 0.021}, "agreement": "The methods agree on the sign. They span 0.038, or 101% of their mean size.", "sites": [{"height_ang": -1.24, "segregation_energy_eV": {"r2SCAN": 0.033, "PBEsol": 0.059, "RPBE": 0.021}, "r2SCAN": {"without_the_guest": {"neighbours_ang": "6 Ta at 2.863, 2 Ta at 2.870, 2 Ta at 3.305, 2 Ta at 3.312", "bader_charge_e": -0.02}, "neighbours_ang": "2 Ta at 2.845, 1 Ta at 2.873, 1 Ta at 2.879, 1 Ta at 2.907, 1 Ta at 2.916, 1 Ta at 2.930, 1 Ta at 2.939, 2 Ta at 3.258, 1 Ta at 3.298, 1 Ta at 3.303", "move_off_the_site_ang": 0.11, "bader_charge_e": -1.02, "segregation_on_the_coarser_mesh_eV": 0.046}}, {"height_ang": -3.59, "segregation_energy_eV": {"r2SCAN": 0.109, "PBEsol": 0.124, "RPBE": 0.097}, "r2SCAN": {"without_the_guest": {"neighbours_ang": "2 Ta at 2.848, 4 Ta at 2.862, 2 Ta at 2.870, 2 Ta at 3.292, 2 Ta at 3.305, 2 Ta at 3.312", "bader_charge_e": 0.02}, "neighbours_ang": "3 Ta at 2.895, 3 Ta at 2.900, 2 Ta at 2.926, 2 Ta at 3.298, 2 Ta at 3.318, 2 Ta at 3.333", "move_off_the_site_ang": 0.02, "bader_charge_e": -1.0, "segregation_on_the_coarser_mesh_eV": 0.119}}, {"height_ang": -5.91, "segregation_energy_eV": {"r2SCAN": 0.049}, "r2SCAN": {"without_the_guest": {"neighbours_ang": "2 Ta at 2.848, 4 Ta at 2.862, 2 Ta at 2.867, 2 Ta at 3.292, 4 Ta at 3.307", "bader_charge_e": 0.01}, "neighbours_ang": "5 Ta at 2.903, 3 Ta at 2.908, 4 Ta at 3.313, 2 Ta at 3.325", "move_off_the_site_ang": 0.02, "bader_charge_e": -1.04, "segregation_on_the_coarser_mesh_eV": 0.077}}, {"height_ang": -8.25, "segregation_energy_eV": {"r2SCAN": -0.01}, "r2SCAN": {"without_the_guest": {"neighbours_ang": "6 Ta at 2.862, 2 Ta at 2.867, 6 Ta at 3.306", "bader_charge_e": 0.0}, "neighbours_ang": "4 Ta at 2.906, 4 Ta at 2.912, 4 Ta at 3.321, 2 Ta at 3.325", "move_off_the_site_ang": 0.0, "bader_charge_e": -1.04, "segregation_on_the_coarser_mesh_eV": 0.013}}, {"height_ang": -10.59, "role": "the reference", "stands_at_eV": 0.0, "r2SCAN": {"without_the_guest": {"neighbours_ang": "8 Ta at 2.862, 6 Ta at 3.305", "bader_charge_e": 0.0}, "neighbours_ang": "6 Ta at 2.909, 2 Ta at 2.912, 6 Ta at 3.321", "move_off_the_site_ang": 0.0, "bader_charge_e": -1.04}}], "change_in_the_fault's_energy_for_each_percent_of_those_sites_mJ_per_m2": {"about": "It's an estimate for dilute guests spread at random, with no segregation. One part sums the energies on the 6 atomic planes of Ta nearest the fault, and is uncertain by about 1.2, from the reference alone. The other is from the fault's own stress, as each per cent changes the lattice by −0.02%, taken as alike along all axes.", "r2SCAN": 7.6, "its_parts": {"from_the_sites": 7.9, "from_the_lattice": -0.2}}, "relaxation_volume_at_the_reference_from_the_cell's_pressure_r2SCAN_ang3": -1.1, "clean_fault_r2SCAN": {"energy_mJ_per_m2": 765, "expansion_along_the_normal_ang": 0.14, "volume_for_each_site_ang3": 18.17}, "perfect_crystal_r2SCAN": {"space_group": "Im-3m (229)", "unstrained_cell_to_which_the_indices_refer": {"a_ang": 3.305, "b_ang": 3.305, "c_ang": 3.305, "alpha": 90.0, "beta": 90.0, "gamma": 90.0}, "bulk_modulus_at_fixed_shape_and_sites_GPa": 200}, "structures_r2SCAN": {"about": "The atoms are those nearest the guest, in Å from it, with z along the fault's normal.", "cell_ang": [[7.633, -5.397, 0.0], [1.908, 10.794, 0.0], [-1.431, 0.0, 21.175]], "at_a_height_of_-1.24_ang": ["Ag 0.000 0.000 0.000", "Ta -0.990 -1.357 -2.294", "Ta 0.982 1.365 -2.297", "Ta 0.937 -2.713 0.128", "Ta -0.946 2.715 0.136", "Ta 2.906 -0.006 0.082", "Ta -2.915 0.011 0.085", "Ta 1.416 0.031 2.564", "Ta -1.431 -0.017 2.567", "Ta 1.920 -1.361 -2.252", "Ta -1.924 1.366 -2.249", "Ta -1.920 -2.679 0.110", "Ta 1.912 2.691 0.109", "Ta -0.489 -2.734 2.617", "Ta 0.483 2.736 2.620", "Ta 2.368 -2.671 2.597", "Ta -2.379 2.685 2.602", "Ta -0.003 0.001 -4.565", "Ta -0.003 -4.031 -2.214", "Ta -0.006 4.039 -2.213", "Ta 3.816 1.348 -2.230", "Ta -3.824 -1.343 -2.230", "Ta -3.821 2.701 0.133", "Ta -4.272 0.006 2.599", "Ta 3.335 2.709 2.596", "Ta -3.339 -2.707 2.595", "Ta 0.482 -1.338 4.925", "Ta -0.491 1.343 4.926"], "at_the_reference": ["Ag 0.000 0.000 0.000", "Ta 2.907 -0.002 -0.002", "Ta -2.907 0.002 0.002", "Ta -0.972 2.743 0.000", "Ta 0.972 -2.743 0.000", "Ta 0.972 1.373 -2.376", "Ta -0.972 -1.373 2.376", "Ta 0.971 1.372 2.378", "Ta -0.971 -1.372 -2.378", "Ta 1.916 2.709 -0.001", "Ta -1.916 -2.709 0.001", "Ta -1.917 1.359 2.349", "Ta -1.916 1.357 -2.349", "Ta 1.916 -1.357 2.349", "Ta 1.917 -1.359 -2.349", "Ta 3.809 1.341 2.331", "Ta -3.809 -1.341 -2.331", "Ta -0.005 4.040 -2.331", "Ta 0.005 -4.040 2.331", "Ta -0.003 4.041 2.330", "Ta 0.003 -4.041 -2.330", "Ta 3.811 1.344 -2.332", "Ta -3.811 -1.344 2.332", "Ta 0.000 0.001 -4.668", "Ta 0.000 -0.001 4.668", "Ta 3.816 -2.699 0.000"]}, "run_times": ["r²SCAN relaxation of the perfect crystal, in the DFT code (1 atoms): 18 s on 8 vCPUs (AMD EPYC).", "r²SCAN single points of the perfect crystal, in the DFT code (9 atoms): 131 s on 8 vCPUs (AMD EPYC).", "r²SCAN relaxations and single points along a slip, in the DFT code (9 atoms): 742 s on 16 vCPUs (AMD EPYC).", "a search of a guest's sites and forms on the learned potential PET-MAD (108 atoms): 22 s on 16 vCPUs (Intel Xeon).", "r²SCAN runs of the wide cell without a guest, in the DFT code, 2 runs (108 atoms): 941 to 974 s each on 16 vCPUs (AMD EPYC, Intel Xeon).", "r²SCAN relaxation and single point of a guest at one site, in the DFT code, 5 runs (108 atoms): 3,214 to 6,271 s each on 16 vCPUs (AMD EPYC, AMD EPYC 9755, Intel Xeon, Intel Xeon 6975P-C).", "PBEsol search for the perfect crystal's volume, in the DFT code (1 atoms): 7 s on 8 vCPUs (AMD EPYC).", "PBEsol single points on r²SCAN's structures, in the DFT code, 3 runs (108 atoms): 1,205 to 4,215 s each on 16 vCPUs (AMD EPYC, Intel Xeon, Intel Xeon 6975P-C).", "RPBE search for the perfect crystal's volume, in the DFT code (1 atoms): 6 s on 8 vCPUs (AMD EPYC).", "RPBE single points on r²SCAN's structures, in the DFT code, 3 runs (108 atoms): 1,133 to 1,642 s each on 16 vCPUs (AMD EPYC, Intel Xeon)."]}